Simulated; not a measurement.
{"formula": "FrSnAs", "space_group": "P6_3mc", "property": "Bader charges", "method": {"name": "r²SCAN+rVV10, with Bader's analysis of the density", "program": "our DFT code", "known_error": "In our tests on over 100 crystals, our DFT code's and VASP's mean charges of an element differed by 0.01 e in the median, and by about 0.3 e at most, in perchlorates, where our DFT code's match a calculation with all the electrons."}, "notes": ["A Bader charge is not an oxidation state: in a salt it's usually smaller, and in an alloy it also counts how the atoms share the space.", "Our own script averages the atoms' charges, and gives any maximum of the density on a bond between two like atoms of a non-metal or metalloid to those atoms.", "The values leave out spin–orbit coupling.", "The remaining notes are on the crystal's structure and ground state.", "Nearly all the compounds of Fr from which the hull is built are copies of like elements' compounds, so a missing competing phase is likelier than usual.", "With spin–orbit coupling a gap in r²SCAN+rVV10 is usually too narrow, so it needn't be nearer the real one than the gap without."], "caution": "The crystal's structure or ground state is in some doubt; see the notes after the results.", "values": {"mean_charges_e": {"Fr": 0.69, "Sn": 0.28, "As": -0.96}, "mean_basin_volumes_Å3": {"Fr": 41.5, "Sn": 34.4, "As": 33.1}}, "structure": {"cell": {"a": 4.216, "c": 14.17}, "sites": [["Fr", "2b", "1/3", "2/3", 0], ["Sn", "2a", 0, 0, 0.2238], ["As", "2b", "1/3", "2/3", 0.3141]], "relaxed_in": "r²SCAN+rVV10", "starting_structure": "a guess, made by putting other elements into another crystal's structure, with its cell estimated from like compounds, by learned potentials and a fit to DFT's volumes"}, "ground_state": {"method": "r²SCAN+rVV10", "program": "our DFT code", "energy_above_hull_meV_per_atom": 12, "magnetic_order": "none"}, "notes_on_the_results": {"notes": ["The remaining notes are on the crystal's structure and ground state.", "In r²SCAN+rVV10, a gap as narrow as this crystal's is often half the real one, or less."]}, "run_times": {"this_property": ["Our DFT code, r²SCAN+rVV10 single point with Bader charges (6 atoms, 243 k-points): 35 s on 4 vCPUs (Intel Xeon)."]}}